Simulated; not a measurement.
{"material": "F-43m InSb(110) on P-4m2 Ga₂AsP(100) [zincblende (110)]", "family": "junctions of semiconductors and insulators", "design": {"substrate": "Ga2AsP", "film": "InSb", "fit": 1}, "method": "One abrupt interface between two stoichiometric slabs in vacuum, at 0 K, with the film strained to the substrate. Indices are on the axes of each space group's standard setting. Each crystal was relaxed beforehand in r²SCAN+rVV10 in VASP. The learned potential PET-MAD ranked its faces and endings, and with D3 chose the arrangement, and but for magnetic metals and some other magnets set the film's thinning and inner displacements and each slab's far face, which DFT holds as they are. r²SCAN+rVV10 in our DFT code (PAW, 480 eV, dipole correction) relaxed up to 6 Å on each side of the interface, and the same atoms of each slab alone, for up to three pairs of endings. The values are those of the pair with the highest work of separation less the cost of its two cuts, which is the potential's less what the bare slabs gain in DFT. Band edges are those of the unstrained bulk crystals in HSE06, plus any spin–orbit shift from r²SCAN in VASP, lined up by the atoms' potentials in each slab's middle, and followed to the interface along any field there.", "check_against_measurements": {"summary": "The valence offsets were compared with published measurements on 103 pairs, whatever face was measured, and the conduction offsets on 40, many of them derived from measured gaps. They were 0.91 and 0.93 eV off (root mean square). Half of the valence offsets were within 0.38 eV, but 19 missed by over 1 eV, and the worst by 3.9 eV. Sorted afterwards, those with a face that is said to be made neutral by a partly filled plane, or with a warning of a field, did no better than predicting no change, and those with a gap of over 6 eV were about 1.2 eV off. The work and the dipole are unchecked. About a fifth of the library was added after this comparison: most of its magnets, ordered alloys and semimetals, every crystal of over 24 atoms, and those with Pr, Nd or a noble gas.", "properties": {"valence offset": {"bar": "missed, with a mean error in a change of 0.92 eV, against a bar of 0.35 and 1.76 for predicting no change", "least_change_taken_as_resolved": "0.95 eV"}, "conduction offset": {"bar": "missed, with a mean error in a change of 0.70 eV, against a bar of 0.35 and 1.42 for predicting no change", "least_change_taken_as_resolved": "0.95 eV"}}}, "known_limit": "Our DFT code often warns that a k-mesh, which is shifted off Γ, lacks the crystal's symmetry. For 107 bulk crystals with that warning, the HSE06 gaps were within 0.1 eV of VASP's. Its effect on the slabs is untested.", "warnings": ["Under this face, Ga₂AsP's ordered cell has planes with unlike shares of As and P, where a random alloy's are alike. So its bare levels and the values belong to this ordering and ending, and needn't be the alloy's.", "Ga₂AsP is a small ordered cell, which stands for a crystal whose mixed atoms are usually disordered. Its gap and band edges may differ from a random one's by a few tenths of an eV.", "Nothing tests how far the two crystals would react in time, or whether this interface could be grown. Other faces, endings or oxygen contents can give very different values."], "caution": "Some of these results are doubtful; see the notes after them.", "substrate": {"formula": "Ga2AsP", "space_group": "P-4m2", "lattice_lengths_A": [3.912, 3.912, 5.561], "face": "(100)", "cells_in_the_ending": 1, "outer_planes_before_relaxing": "GaP, GaAs at 2.0 Å", "on_the_relaxed_bare_face": "each element's outermost atom lies at a depth of 0.0 Å for P, 0.5 Å for Ga and 2.1 Å for As", "hse06_gap_eV": 1.76, "r2scan_rvv10_gap_without_spin_orbit_coupling_eV": 1.45, "spin_orbit_coupling_included": true, "bare_ionisation_energy_eV": 5.4, "bare_electron_affinity_eV": 3.64}, "film": {"formula": "InSb", "space_group": "F-43m", "lattice_lengths_A": [6.528, 6.528, 6.528], "face": "(110)", "cells_in_the_ending": 1, "outer_planes_before_relaxing": "InSb, InSb at 2.3 Å", "on_the_relaxed_bare_face": "each element's outermost atom lies at a depth of 0.0 Å for Sb and 0.8 Å for In", "note": "The lattice lengths are the unstrained crystal's, and the bare levels the strained film's.", "hse06_gap_eV": 0.09, "r2scan_rvv10_gap_without_spin_orbit_coupling_eV": 0.09, "spin_orbit_coupling_included": true, "bare_ionisation_energy_eV": 4.53, "bare_electron_affinity_eV": 4.44}, "fit": "3 cells of InSb(110) on 4 of Ga₂AsP(100), with [1-1-2] along [010], in 87.0 Å² and 156 atoms; the film is strained by −1.6% and −2.1% in the plane and +1.5% along its normal", "values": {"valence_offset_eV": 0.5, "conduction_offset_eV": -1.17, "work_of_separation_J_per_m2": 0.69, "shortest_distance_across_A": 2.57, "interface_dipole_eV": -0.37, "alignment": "straddling (type I), with the lower conduction edge in InSb and the higher valence edge in InSb"}, "standard_errors": {}, "definitions": {"valence_offset_eV": "The film's valence edge less the substrate's.", "conduction_offset_eV": "The film's conduction edge less the substrate's.", "work_of_separation_J_per_m2": "The energy to part the interface into two relaxed slabs, with the film still strained.", "shortest_distance_across_A": "The shortest distance between an atom of the substrate and one of the film.", "interface_dipole_eV": "How far joining raises the film's levels against the substrate's, from where a common vacuum level puts them."}, "search": ["the learned potential PET-MAD, with D3's dispersion, relaxed 32 placings of 2 pairs of endings, and has a work of separation of 0.67 J/m² for this one", "Ga₂AsP ends, before relaxing and in one cell of its face, in GaP, GaAs at 2.0 Å", "InSb ends, before relaxing and in one cell of its face, in InSb, InSb at 2.3 Å", "Ga₂AsP's indices are on its ordered cell's axes, and its (100) is the (110) face of its parent zincblende"], "other_endings": ["in the same DFT with Ga₂AsP ending in GaAs, GaP at 2.0 Å, which ranks 0.10 J/m² behind: valence offset +0.55 eV, conduction offset −1.12 eV, dipole −0.30 eV and work of separation 0.59 J/m², with a bare ionisation energy of 5.38 eV for Ga₂AsP and In–Ga nearest across (its joined cell's furthest atom, of Ga, moved 0.78 Å)"], "bonding": "shortest distance across 2.57 Å (Sb–P, the film's atom first); contacts within 1.17 times their covalent radii and 0.7 Å of both atoms' shortest: Sb–P 1.1 per nm² at 2.57 Å, In–P 2.3 per nm² at 2.58–2.72 Å, In–Ga 1.1 per nm² at 2.62 Å, Sb–Ga 2.3 per nm² at 2.66 Å", "structure": {"cell_A": [[7.824, 0.0, 0.0], [0.0, 11.122, 0.0], [0.0, 0.0, 60.48]], "symbols": "Ga As Ga P Ga As Ga P Ga As Ga P Ga As Ga P Ga As Ga P Ga As Ga P Ga As Ga P Ga As Ga P Ga As Ga P Ga As Ga P Ga As Ga P Ga As Ga P Ga As Ga P Ga As Ga P Ga As Ga P Ga As Ga P Ga As Ga P Ga As Ga P Ga As Ga P Ga As Ga P Ga As Ga P Ga As Ga P Ga As Ga P Ga As Ga P In Sb In Sb In Sb In Sb In Sb In Sb In Sb In Sb In Sb In Sb In Sb In Sb In Sb In Sb In Sb In Sb In Sb In Sb In Sb In Sb In Sb In Sb In Sb In Sb In Sb In Sb In Sb In Sb In Sb In Sb", "substrate_atoms": 96, "positions_from_the_learned_potential_A": [[1.96, 4.55, 8.26], [0.0, 0.17, 7.52], [0.01, 1.43, 9.64], [1.96, 2.78, 9.79], [1.96, 4.15, 11.74], [0.0, 0.04, 11.68], [0.0, 1.44, 13.67], [1.96, 2.78, 13.67], [1.96, 4.12, 15.62], [0.0, 0.0, 15.62], [0.0, 1.44, 17.58], [1.96, 2.78, 17.58], [1.96, 4.12, 19.54], [0.0, 0.0, 19.54], [0.0, 1.44, 21.49], [1.96, 2.78, 21.49], [1.96, 4.12, 23.45], [0.0, 0.0, 23.45], [0.01, 1.44, 25.39], [1.93, 2.81, 25.42], [1.9, 4.14, 27.42], [0.01, 11.08, 27.3], [0.04, 1.24, 29.32], [1.99, 2.71, 29.32], [1.96, 10.11, 8.26], [0.0, 5.73, 7.52], [0.01, 7.0, 9.64], [1.96, 8.34, 9.79], [1.96, 9.71, 11.74], [0.0, 5.6, 11.68], [0.0, 7.0, 13.67], [1.96, 8.34, 13.67], [1.96, 9.68, 15.62], [0.0, 5.56, 15.62], [0.0, 7.0, 17.58], [1.96, 8.34, 17.58], [1.96, 9.68, 19.54], [0.0, 5.56, 19.54], [0.0, 7.0, 21.49], [1.96, 8.34, 21.49], [1.96, 9.68, 23.45], [0.0, 5.56, 23.45], [0.01, 6.97, 25.45], [1.97, 8.33, 25.41], [1.96, 9.65, 27.4], [7.81, 5.6, 27.5], [7.75, 7.22, 29.37], [1.98, 8.43, 29.45], [5.87, 4.55, 8.26], [3.91, 0.17, 7.52], [3.92, 1.43, 9.64], [5.87, 2.78, 9.79], [5.87, 4.15, 11.74], [3.92, 0.04, 11.68], [3.91, 1.44, 13.67], [5.87, 2.78, 13.67], [5.87, 4.12, 15.62], [3.91, 0.0, 15.62], [3.91, 1.44, 17.58], [5.87, 2.78, 17.58], [5.87, 4.12, 19.54], [3.91, 0.0, 19.54], [3.91, 1.44, 21.49], [5.87, 2.78, 21.49], [5.87, 4.12, 23.45], [3.91, 0.0, 23.45], [3.88, 1.47, 25.4], [5.88, 2.77, 25.41], [5.95, 4.05, 27.41], [3.86, 0.07, 27.37], [4.0, 1.39, 29.43], [5.97, 2.71, 29.36], [5.87, 10.11, 8.26], [3.91, 5.73, 7.52], [3.92, 7.0, 9.64], [5.87, 8.34, 9.79], [5.87, 9.71, 11.74], [3.92, 5.6, 11.68], [3.91, 7.0, 13.67], [5.87, 8.34, 13.67], [5.87, 9.68, 15.62], [3.91, 5.56, 15.62], [3.91, 7.0, 17.58], [5.87, 8.34, 17.58], [5.87, 9.68, 19.54], [3.91, 5.56, 19.54], [3.91, 7.0, 21.49], [5.87, 8.34, 21.49], [5.87, 9.68, 23.45], [3.91, 5.56, 23.45], [3.91, 6.98, 25.38], [5.87, 8.32, 25.35], [5.8, 9.8, 27.17], [3.93, 5.42, 27.3], [3.83, 7.29, 28.72], [5.77, 8.5, 29.07], [0.43, 8.23, 52.13], [0.26, 10.88, 52.96], [3.89, 7.91, 50.4], [6.55, 7.01, 50.3], [0.04, 7.94, 48.0], [0.07, 10.73, 47.99], [3.95, 7.94, 45.65], [6.59, 7.03, 45.65], [0.04, 7.94, 43.31], [0.07, 10.73, 43.31], [3.95, 7.94, 40.96], [6.59, 7.03, 40.96], [0.04, 7.94, 38.62], [0.07, 10.73, 38.62], [3.95, 7.94, 36.28], [6.59, 7.03, 36.28], [0.21, 7.78, 34.01], [7.74, 10.57, 34.08], [4.5, 8.48, 31.48], [6.73, 6.71, 31.76], [3.03, 4.52, 52.13], [2.86, 7.17, 52.96], [6.5, 4.2, 50.4], [1.33, 3.3, 50.3], [2.64, 4.23, 48.0], [2.68, 7.03, 47.99], [6.56, 4.23, 45.65], [1.37, 3.32, 45.65], [2.64, 4.23, 43.31], [2.68, 7.03, 43.31], [6.56, 4.23, 40.96], [1.37, 3.32, 40.96], [2.64, 4.23, 38.62], [2.68, 7.03, 38.62], [6.56, 4.23, 36.28], [1.37, 3.32, 36.28], [2.74, 4.42, 33.98], [2.91, 7.21, 33.75], [6.56, 3.95, 31.55], [1.41, 3.17, 31.79], [5.64, 0.81, 52.13], [5.47, 3.46, 52.96], [1.29, 0.49, 50.4], [3.94, 10.71, 50.3], [5.25, 0.52, 48.0], [5.29, 3.32, 47.99], [1.34, 0.52, 45.65], [3.98, 10.73, 45.65], [5.25, 0.52, 43.31], [5.29, 3.32, 43.31], [1.34, 0.52, 40.96], [3.98, 10.73, 40.96], [5.25, 0.52, 38.62], [5.29, 3.32, 38.62], [1.34, 0.52, 36.28], [3.98, 10.73, 36.28], [5.19, 0.56, 33.98], [5.3, 3.31, 33.97], [0.87, 0.3, 31.63], [3.7, 11.12, 31.67]], "relaxed_positions_A": [[1.96, 4.55, 8.26], [0.0, 0.17, 7.52], [0.01, 1.43, 9.64], [1.96, 2.78, 9.79], [1.96, 4.15, 11.74], [0.0, 0.04, 11.68], [0.0, 1.44, 13.67], [1.96, 2.78, 13.67], [1.96, 4.12, 15.62], [0.0, 0.0, 15.62], [0.0, 1.44, 17.58], [1.96, 2.78, 17.58], [1.96, 4.12, 19.54], [0.0, 0.0, 19.54], [0.0, 1.44, 21.49], [1.96, 2.78, 21.49], [1.96, 4.12, 23.45], [0.0, 0.0, 23.45], [0.01, 1.44, 25.39], [1.93, 2.81, 25.42], [1.91, 4.12, 27.43], [-0.01, 11.08, 27.3], [0.04, 1.22, 29.34], [1.98, 2.69, 29.34], [1.96, 10.11, 8.26], [0.0, 5.73, 7.52], [0.01, 7.0, 9.64], [1.96, 8.34, 9.79], [1.96, 9.71, 11.74], [0.0, 5.6, 11.68], [0.0, 7.0, 13.67], [1.96, 8.34, 13.67], [1.96, 9.68, 15.62], [0.0, 5.56, 15.62], [0.0, 7.0, 17.58], [1.96, 8.34, 17.58], [1.96, 9.68, 19.54], [0.0, 5.56, 19.54], [0.0, 7.0, 21.49], [1.96, 8.34, 21.49], [1.96, 9.68, 23.45], [0.0, 5.56, 23.45], [0.01, 6.97, 25.45], [1.97, 8.33, 25.41], [1.96, 9.66, 27.38], [7.82, 5.6, 27.5], [7.75, 7.24, 29.35], [1.96, 8.46, 29.44], [5.87, 4.55, 8.26], [3.91, 0.17, 7.52], [3.92, 1.43, 9.64], [5.87, 2.78, 9.79], [5.87, 4.15, 11.74], [3.92, 0.04, 11.68], [3.91, 1.44, 13.67], [5.87, 2.78, 13.67], [5.87, 4.12, 15.62], [3.91, 0.0, 15.62], [3.91, 1.44, 17.58], [5.87, 2.78, 17.58], [5.87, 4.12, 19.54], [3.91, 0.0, 19.54], [3.91, 1.44, 21.49], [5.87, 2.78, 21.49], [5.87, 4.12, 23.45], [3.91, 0.0, 23.45], [3.88, 1.48, 25.4], [5.87, 2.78, 25.41], [5.95, 4.06, 27.41], [3.85, 0.08, 27.36], [4.0, 1.39, 29.44], [5.97, 2.7, 29.37], [5.87, 10.11, 8.26], [3.91, 5.73, 7.52], [3.92, 7.0, 9.64], [5.87, 8.34, 9.79], [5.87, 9.71, 11.74], [3.92, 5.6, 11.68], [3.91, 7.0, 13.67], [5.87, 8.34, 13.67], [5.87, 9.68, 15.62], [3.91, 5.56, 15.62], [3.91, 7.0, 17.58], [5.87, 8.34, 17.58], [5.87, 9.68, 19.54], [3.91, 5.56, 19.54], [3.91, 7.0, 21.49], [5.87, 8.34, 21.49], [5.87, 9.68, 23.45], [3.91, 5.56, 23.45], [3.91, 6.98, 25.39], [5.87, 8.32, 25.35], [5.78, 9.79, 27.18], [3.93, 5.42, 27.32], [3.82, 7.3, 28.73], [5.76, 8.51, 29.09], [0.44, 8.22, 52.15], [0.27, 10.88, 52.98], [3.91, 7.9, 50.43], [6.57, 7.0, 50.32], [0.05, 7.93, 48.02], [0.09, 10.73, 48.02], [3.96, 7.93, 45.67], [6.61, 7.02, 45.67], [0.05, 7.93, 43.33], [0.09, 10.73, 43.33], [3.96, 7.93, 40.99], [6.61, 7.02, 40.99], [0.05, 7.93, 38.64], [0.09, 10.73, 38.64], [3.96, 7.93, 36.3], [6.61, 7.02, 36.3], [0.23, 7.78, 34.05], [7.74, 10.58, 34.1], [4.57, 8.48, 31.54], [6.79, 6.71, 31.77], [3.05, 4.52, 52.15], [2.88, 7.17, 52.98], [6.52, 4.2, 50.43], [1.35, 3.3, 50.32], [2.66, 4.23, 48.02], [2.69, 7.02, 48.02], [6.57, 4.23, 45.67], [1.39, 3.32, 45.67], [2.66, 4.23, 43.33], [2.69, 7.02, 43.33], [6.57, 4.23, 40.99], [1.39, 3.32, 40.99], [2.66, 4.23, 38.64], [2.69, 7.02, 38.64], [6.57, 4.23, 36.3], [1.39, 3.32, 36.3], [2.75, 4.43, 34.01], [2.94, 7.21, 33.77], [6.54, 3.94, 31.56], [1.42, 3.2, 31.79], [5.66, 0.81, 52.15], [5.49, 3.46, 52.98], [1.3, 0.49, 50.43], [3.96, 10.71, 50.32], [5.27, 0.52, 48.02], [5.3, 3.32, 48.02], [1.36, 0.52, 45.67], [4.0, 10.73, 45.67], [5.27, 0.52, 43.33], [5.3, 3.32, 43.33], [1.36, 0.52, 40.99], [4.0, 10.73, 40.99], [5.27, 0.52, 38.64], [5.3, 3.32, 38.64], [1.36, 0.52, 36.3], [4.0, 10.73, 36.3], [5.17, 0.56, 33.99], [5.31, 3.31, 33.99], [0.87, 0.3, 31.65], [3.7, 11.1, 31.67]], "largest_force_eV_per_A": 0.023}, "notes_on_the_results": {"warnings": ["r²SCAN inverts InSb's bands, at least with spin–orbit coupling, so its shifts are those of its p and s levels at Γ, which were told apart once beforehand. Its edges are less sure for that."]}, "run_times": ["structure search with the learned potential PET-MAD and D3 (156 atoms): 394 s on 16 vCPUs (AMD EPYC).", "r²SCAN+rVV10 potentials and edges of a bulk crystal in our DFT code, 2 runs (2 to 4 atoms): 5 to 7 s each on 16 vCPUs (AMD EPYC, Intel Xeon).", "HSE06 band edges of a bulk crystal in our DFT code, 2 runs (2 to 4 atoms): 6 s each on 16 vCPUs (AMD EPYC).", "r²SCAN+rVV10 relaxation of a slab in our DFT code, 5 runs (60 to 156 atoms): 61 to 376 s each on 16 vCPUs (AMD EPYC).", "r²SCAN+rVV10 single point of a slab in our DFT code, 5 runs (60 to 156 atoms): 57 to 323 s each on 16 vCPUs (AMD EPYC, Intel Xeon)."]}